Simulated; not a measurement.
{"property": "cleavage", "host": "Ga2O3", "host_structure": "β-gallia-type", "plane": "(1 0 1)", "series": ["The cleavage of β-gallia-type Ga2O3", "The cleavage of β-gallia-type crystals on (1 0 1)"], "definition": "The work of separation is the energy to part the crystal at a cut, per unit area, and so is the sum of the two new faces' energies. The rigid one moves the two sides apart with no atom relaxed, and the traction is its slope with the opening. The cut is the one with the lowest relaxed work that was found in the plane's own cell, and the lowest work also counts any wider cell that was searched. Griffith's toughness is the stress intensity at which a sharp mode-I crack on this plane releases the lowest work, by anisotropic elasticity in plane strain. It is given as a range over the directions of the crack's front. It leaves out lattice trapping and plastic flow, so a ductile metal's real toughness is far higher. The z axis is the plane's normal, so a slab's upper face is (1 0 1).", "method": "r²SCAN in VASP 6.6.1 (a patched build), on 70 atoms that are 16.4 Å thick, in a cell of 3.04 × 14.78 Å, with about 12.5 Å of vacuum once they're apart. The learned potential PET-MAD ranked 21 cuts of the plane's own cell, and searched the lowest for other forms, in 136 relaxations from shakes and bursts of heat. No wider cell was searched. r²SCAN then relaxed the starts that are listed, and every value and structure here is DFT's. No atom was added or removed, and a reconstruction of a longer period would be missed. Forms in which N or O pairs as in a molecule were left out, where there was any other. Proposed forms in which a layer peels off were left out, since in a metastable crystal they begin another phase. So were clean faces on which the search's heat or hard shakes had put an atom on another element's site, or sunk one metal below another, which takes diffusion. The slab's middle, with 18 of its atoms, was held as in the crystal. The rest was relaxed on 5 k-points, and the energy is on 12 k-points, with Gaussian smearing of 0.07 eV and, where its faces differ, a dipole correction. A relaxation had that only if the slab has a gap and its two vacuum levels differ by over 1 eV. The closed cell has the same points in the plane, and its cut was opened by lengthening its third vector. All values are from plane waves to 600 eV and the PAW datasets Ga_h and O_GW_new. Stresses were corrected for the basis's Pulay stress. Moments, parallel on each face, were tried on the atoms that lose bonds, in the rigid cut and in any low slab with a gap under 0.6 eV. A magnetic state is given if it's over 4 meV lower, so where moments are just setting in, a traction can be too high by a few per cent of the peak. PBEsol and r²SCAN+rVV10 repeated the key energies, and the traction at r²SCAN's peak, as single points on its structures, strained to their own lattices, but for r²SCAN+rVV10, which is on r²SCAN's. HSE06 repeated the relaxed work on the unstrained structures and 5 k-points, with r²SCAN's change to the finer mesh added. The other functionals had the starting moments of r²SCAN's magnetic states, and tried no others. Bader's charges are from critic2. Neighbours are listed out to 2.25 Å, or to 1.22 times the nearest one's distance if that is more, and gaps are those on the k-mesh. There is no spin–orbit coupling, zero-point motion or temperature.", "known_errors": "On the cases calculated so far, the main method missed its check against published measurements, most of them taken from abstracts or at second hand: Griffith's toughness was off by 31% (0.18 MPa√m) at the median of 37 measured planes of brittle crystals, and too low in 25, and the order was right in 92% of the pairs whose measurements differ by over 30%. The plane of lowest toughness was one that is seen to cleave most readily in 36 of 47 crystals. In a sample of planes, a finer k-mesh or a thicker slab moved the work by under 1%, but by 3% where a face reconstructs deeply. Single points in a second code, our DFT code, on the same structures gave most works within 2%, and all within about 4%. With dispersion a slab still attracts its images: twice the vacuum raised such functionals' works by up to 0.013 J/m², which is 3% of a layered crystal's. A harder search of the wider cells was then added wherever a wider form competes, except in metallic elements, but such a plane may have a still lower one. The traction is that of the cut of the lowest rigid work, and on the learned potential another cut's peak is over 10% lower in 4% of planes.", "doubts": ["Some of these results are doubtful; see the notes after them."], "rigid_work_of_separation_J_per_m2": {"r2SCAN": 5.74, "PBEsol": 5.28, "r2SCAN+rVV10": 6.17}, "relaxed_work_of_separation_J_per_m2": {"r2SCAN": 3.07, "PBEsol": 2.77, "r2SCAN+rVV10": 3.53, "HSE06": 2.75}, "agreement_on_the_lowest_work": "The methods span 0.78 J/m², or 26% of their mean size.", "peak_traction_GPa": {"r2SCAN": 44.8, "PBEsol": 42.2, "r2SCAN+rVV10": 46.4}, "agreement_on_the_traction": "The methods span 4.2 GPa, or 9% of their mean size.", "opening_at_the_peak_r2SCAN_ang": 0.45, "Griffith_toughness_r2SCAN_MPa_sqrt_m": [0.85, 0.88], "stiffness_along_the_normal_r2SCAN_GPa": 344, "cut": {"bonds_broken_in_the_cell": "4 Ga–O of 1.84 Å, 2 Ga–O of 2.02 Å", "outermost_atoms": "1 Ga on both faces", "shape": "the sides interlock by 1.27 Å", "bonds_broken_per_nm2": 13.3, "rigid_work_per_broken_bond_r2SCAN_eV": 2.69}, "perfect_crystal_r2SCAN": {"space_group": "C2/m (12)", "conventional_cell_to_which_the_indices_refer": {"a_ang": 12.273, "b_ang": 3.045, "c_ang": 5.818, "beta": 103.79}, "gap_eV": 2.96, "atoms": [{"element": "Ga", "neighbours_ang": "3 O at 1.840, 1 O at 1.871", "bader_charge_e": 1.91}, {"element": "O", "neighbours_ang": "1 Ga at 1.837, 2 Ga at 1.947", "bader_charge_e": -1.3}, {"element": "O", "neighbours_ang": "1 Ga at 1.871, 1 Ga at 2.016, 2 Ga at 2.078", "bader_charge_e": -1.31}, {"element": "O", "neighbours_ang": "2 Ga at 1.841, 1 Ga at 1.941", "bader_charge_e": -1.3}, {"element": "Ga", "neighbours_ang": "3 O at 1.945, 1 O at 2.016, 2 O at 2.078", "bader_charge_e": 2.0}]}, "rigid_opening_r2SCAN": {"columns": ["opening_ang", "energy_J_per_m2", "traction_GPa", "gap_eV", "largest_moment_muB"], "rows": ["0 | 0.0 | 0.01 | 2.95 | –", "0.15 | 0.257 | 30.4 | 2.77 | –", "0.3 | 0.82 | 42.7 | 2.48 | –", "0.45 | 1.485 | 44.8 | 2.16 | –", "0.6 | 2.15 | 43.1 | 1.85 | –", "0.8 | 2.952 | 37.0 | 1.47 | –", "1.05 | 3.767 | 28.4 | 1.08 | –", "1.4 | 4.575 | 18.3 | 0.63 | –", "1.9 | 5.232 | 9.11 | 0.17 | –", "2.6 | 5.599 | 2.63 | 0.0 | 0.25", "3.6 | 5.724 | 0.48 | 0.0 | 0.3", "apart | 5.745 | – | 0.0 | 0.32"]}, "starts_on_the_coarser_mesh_r2SCAN": [{"start": "the rigid cut", "cut": {"bonds_broken_in_the_cell": "2 Ga–O of 1.84 Å, 2 Ga–O of 1.94 Å, 4 Ga–O of 1.95 Å", "outermost_atoms": "1 Ga on both faces", "shape": "the sides interlock by 0.25 Å"}, "work_J_per_m2": 3.58}, {"start": "the rigid cut", "work_J_per_m2": 3.85}, {"start": "the rigid cut", "cut": {"bonds_broken_in_the_cell": "2 Ga–O of 1.84 Å, 4 Ga–O of 1.95 Å, 2 Ga–O of 2.02 Å", "outermost_atoms": "1 Ga on both faces", "shape": "the sides interlock by 1.27 Å"}, "work_J_per_m2": 3.89}, {"start": "the potential's lowest", "work_J_per_m2": 3.07, "ended": "as the one given"}, {"start": "the potential's lowest", "work_J_per_m2": 3.46}, {"start": "a shake of the best", "work_J_per_m2": 3.07}], "relaxed_slab_r2SCAN": {"slab_gap_eV": 1.49, "ionisation_energy_of_the_highest_filled_level_which_may_be_a_surface_state_eV": 7.24, "outermost_atoms_of_either_face": [{"element": "O", "depth_ang": 0.0, "moved_outwards_ang": 0.42, "moved_sideways_ang": 1.82, "neighbours_ang": "2 Ga at 1.763", "bader_charge_e": -1.23}, {"element": "O", "depth_ang": 0.3, "moved_outwards_ang": 0.01, "moved_sideways_ang": 1.93, "neighbours_ang": "2 Ga at 1.849, 1 Ga at 2.004", "bader_charge_e": -1.29}, {"element": "O", "depth_ang": 0.36, "moved_outwards_ang": 0.01, "moved_sideways_ang": 2.07, "neighbours_ang": "1 Ga at 1.773, 1 Ga at 1.804", "bader_charge_e": -1.2}, {"element": "Ga", "depth_ang": 0.63, "moved_outwards_ang": 0.72, "moved_sideways_ang": 1.74, "neighbours_ang": "2 O at 1.763, 1 O at 1.943, 1 O at 2.004", "bader_charge_e": 1.9}, {"element": "Ga", "depth_ang": 0.69, "moved_outwards_ang": -1.02, "moved_sideways_ang": 2.04, "neighbours_ang": "1 O at 1.804, 2 O at 1.849, 1 O at 1.958", "bader_charge_e": 1.9}], "structure": {"cell_ang": [[3.045, 0.0, 0.0], [0.0, 14.782, 0.0], [0.0, 0.0, 30.2]], "atoms_ang": ["Ga -4.567 3.089 7.266", "O -3.045 5.224 9.351", "O 0.000 0.180 9.151", "O -1.522 2.725 9.190", "O -3.045 2.112 6.884", "O -4.567 4.864 6.940", "O -1.522 -0.494 6.580", "Ga 0.000 1.871 9.813", "Ga -3.045 0.134 7.209", "Ga -1.522 5.802 8.445", "Ga -1.522 -3.911 9.210", "O -1.522 -0.722 11.472", "O 1.523 -5.698 11.380", "O 0.000 -3.245 11.449", "O 0.000 -4.882 9.006", "O -1.522 -2.169 9.362", "O 1.523 -7.247 9.208", "Ga 1.523 -3.956 12.213", "Ga 0.000 -6.535 10.160", "Ga 0.000 -1.289 10.355", "Ga 0.000 -9.634 11.157", "O 0.000 -6.410 13.811", "O 3.045 -11.369 13.860", "O 1.523 -8.825 13.913", "O 1.523 -10.433 11.702", "O 0.000 -7.849 11.685", "O 3.045 -12.781 11.661", "Ga 3.045 -9.634 14.560", "Ga 1.523 -12.110 12.632", "Ga 1.523 -7.151 12.865", "Ga 1.523 -15.279 13.287", "O 1.523 -12.081 16.157", "O 4.568 -17.039 16.206", "O 3.045 -14.496 16.259", "O 3.045 -16.087 13.934", "O 1.523 -13.544 13.987", "O 4.568 -18.502 14.035", "Ga 4.568 -15.304 16.906", "Ga 3.045 -17.729 14.970", "Ga 3.045 -12.854 15.222", "Ga 3.045 -20.949 15.632", "O 3.045 -17.802 18.531", "O 6.090 -22.734 18.507", "O 4.568 -20.150 18.490", "O 4.568 -21.758 16.279", "O 3.045 -19.214 16.332", "O 6.090 -24.173 16.381", "Ga 6.090 -20.949 19.036", "Ga 4.568 -23.432 17.327", "Ga 4.568 -18.473 17.560", "Ga 4.568 -26.627 17.979", "O 4.568 -23.336 20.984", "O 7.613 -28.414 20.830", "O 6.090 -25.701 21.186", "O 6.090 -27.338 18.743", "O 4.568 -24.885 18.812", "O 7.613 -29.861 18.720", "Ga 7.613 -26.672 20.982", "Ga 6.090 -29.294 19.837", "Ga 6.090 -24.048 20.033", "Ga 6.090 -32.454 20.379", "O 7.613 -30.089 23.612", "O 10.658 -35.447 23.252", "O 9.135 -32.695 23.308", "O 7.613 -33.308 21.002", "O 6.090 -30.763 21.041", "O 9.135 -35.807 20.842", "Ga 10.658 -33.672 22.926", "Ga 7.613 -36.385 21.748", "Ga 9.135 -30.717 22.983"]}}, "notes_on_the_results": {"doubts": ["The clean slab's relaxation reaches its held middle, whose bonds changed by up to 2.2% and whose forces reach 0.5 eV/Å. So a thicker slab may give a lower work.", "Even in the plane's own cell, the clean faces are a reconstruction that the search found, and which may need heat to form. Relaxed as they were cut, their work without spin is 0.51 J/m², or 17%, higher."]}, "run_times": ["r²SCAN relaxation of the crystal, in VASP (10 atoms): 668 s on 32 vCPUs (AMD EPYC).", "a search of cuts and their faces on the learned potential PET-MAD, 2 runs (70 atoms): 963 to 989 s each on 16 vCPUs (AMD EPYC).", "r²SCAN relaxation of a slab, in VASP, 5 runs (70 atoms): 1,724 to 29,813 s each on 32 vCPUs (AMD EPYC).", "r²SCAN relaxation of a slab, from a shake, in VASP (70 atoms): 4,299 s on 32 vCPUs (AMD EPYC).", "r²SCAN single point of a slab, in VASP, 6 runs (70 atoms): 1,284 to 11,422 s each on 32 vCPUs (AMD EPYC, Intel Xeon).", "r²SCAN single point of the closed cell, in VASP, 2 runs (70 atoms): 695 to 1,217 s each on 32 vCPUs (AMD EPYC).", "r²SCAN single point of a partly opened cut, in VASP, 10 runs (70 atoms): 1,205 to 6,728 s each on 32 vCPUs (AMD EPYC, Intel Xeon).", "PBEsol relaxation of the crystal, in VASP (10 atoms): 133 s on 32 vCPUs (AMD EPYC).", "PBEsol single point of the closed cell, in VASP (70 atoms): 487 s on 32 vCPUs (AMD EPYC).", "PBEsol single point of a slab, in VASP, 2 runs (70 atoms): 1,633 to 2,707 s each on 32 vCPUs (AMD EPYC, Intel Xeon).", "PBEsol single point of a partly opened cut, in VASP (70 atoms): 392 s on 32 vCPUs (Intel Xeon).", "r²SCAN+rVV10 single point of the closed cell, in VASP (70 atoms): 1,025 s on 32 vCPUs (Intel Xeon).", "r²SCAN+rVV10 single point of a slab, in VASP, 2 runs (70 atoms): 3,286 to 12,564 s each on 32 vCPUs (AMD EPYC).", "r²SCAN+rVV10 single point of a partly opened cut, in VASP (70 atoms): 5,809 s on 32 vCPUs (AMD EPYC).", "HSE06 single point of the closed cell, in VASP (70 atoms): 7,487 s on 32 vCPUs (AMD EPYC).", "HSE06 single point of a slab, in VASP (70 atoms): 18,466 s on 32 vCPUs (AMD EPYC).", "r²SCAN phonons and stiffness of the unstrained crystal, in VASP (30 atoms): 4,075 s on 32 vCPUs (Intel Xeon)."]}